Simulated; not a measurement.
{"property": "segregation of a dopant, solute or vacancy to a planar fault", "host": "GaSb", "host_structure": "zinc-blende", "fault": "antiphase boundary on (1 1 0)", "guest": "N on a site of Sb, neutral", "series": ["Guests on sites of Sb at the antiphase boundary on (1 1 0) in zinc-blende GaSb"], "definition": "A segregation energy is that of the cell with the guest at a site, less that with it at the reference, 7.6 Å from the fault's middle. A negative one means that the fault binds the guest. The two elements change places across the boundary, so that as built like atoms bond, as many of each. The record is for this charge alone, which needn't be the stable one.", "method": "r²SCAN in VASP 6.6.1, with plane waves and PAW, in a fixed periodic cell of 128 sites, in which the faults lie 17 Å apart and the guest 10.6 Å from its images. The learned potential PET-MAD, which knows no charge, relaxed 16 starts, with the guest or its neighbours pushed off each site. r²SCAN relaxed every atom, from each ideal site, shaken and without symmetry. It took the PAW files Sb_GW, Ga and N, and our own optimiser moved the atoms. Any Bader charges are critic2's, on VASP's grid, and any moments are within the PAW spheres. The plane waves had a cutoff of 500 eV, with Gaussian smearing of 0.01 eV, and energies are taken to zero width. The k-mesh was 2×2×1, shifted off Γ. Each final structure was run with and without spin, unless it had closed shells and a gap of over 0.4 eV, and the lower state kept. HSE06 and PBEsol repeated the main sites as single points on r²SCAN's structures, at 500 and 500 eV. The structures were scaled by 0.999 for PBEsol, which brings the pure host to that functional's own volume. HSE06 began from r²SCAN's spin, at the one k-point (¼, ¼, ¼) and with a coarser grid for the orbitals, and its energies add r²SCAN's change from those to its own mesh and grid. There is no spin–orbit coupling, and no vibration or temperature. Neighbours are listed out to 3.24 Å, or to 1.22 times the nearest one's distance if that is more. The clean fault's and the perfect crystal's values are from smaller cells, with their own meshes and cutoffs.", "known_errors": "No segregation energy has been checked against a measurement. Wider or longer cells moved ten guests' energies by 0.003 eV (3%) on average, and at most by 0.019. A search with about three times the starts, and harder shakes, changed one of 32 cases drawn at random by over 0.01 eV: an interstitial H, by 0.08. None of those guests had a lone pair. Any checks and tests that are quoted were made in another program, our DFT code, on like cells. On 33 cases in semiconductors, the two programs' segregation energies differed on average by 0.005 eV (2%) in r²SCAN and 0.004 (2%) in HSE06, and at most by 0.04 of 1.5 eV.", "segregation_energy_on_the_site_nearest_the_fault's_middle_eV": {"r2SCAN": 0.327, "HSE06": 0.323, "PBEsol": 0.297}, "agreement": "The methods agree on the sign. They span 0.03, or 10% of their mean size.", "lowest_site_near_the_fault": {"height_ang": -3.25, "segregation_energy_eV": {"r2SCAN": -0.065, "HSE06": -0.074, "PBEsol": -0.066}}, "sites": [{"height_ang": -1.17, "segregation_energy_eV": {"r2SCAN": 0.327, "HSE06": 0.323, "PBEsol": 0.297}, "r2SCAN": {"without_the_guest": {"neighbours_ang": "3 Ga at 2.671, 1 Sb at 2.836"}, "neighbours_ang": "1 Ga at 2.079, 2 Ga at 2.112, 1 Sb at 2.258", "move_off_the_site_ang": 0.09, "bader_charge_e": -1.3, "gap_on_a_mesh_that_misses_the_band_edges_eV": 0.66}}, {"height_ang": -3.25, "segregation_energy_eV": {"r2SCAN": -0.065, "HSE06": -0.074, "PBEsol": -0.066}, "r2SCAN": {"without_the_guest": {"neighbours_ang": "3 Ga at 2.652, 1 Ga at 2.670"}, "neighbours_ang": "1 Ga at 2.070, 2 Ga at 2.086, 1 Ga at 2.097", "move_off_the_site_ang": 0.03, "bader_charge_e": -1.3, "gap_on_a_mesh_that_misses_the_band_edges_eV": 0.74}}, {"height_ang": -5.43, "segregation_energy_eV": {"r2SCAN": -0.005}, "r2SCAN": {"without_the_guest": {"neighbours_ang": "4 Ga at 2.656"}, "neighbours_ang": "2 Ga at 2.080, 2 Ga at 2.096", "move_off_the_site_ang": 0.04, "bader_charge_e": -1.3, "gap_on_a_mesh_that_misses_the_band_edges_eV": 0.72}}, {"height_ang": -7.6, "role": "the reference", "stands_at_eV": 0.0, "r2SCAN": {"without_the_guest": {"neighbours_ang": "4 Ga at 2.655"}, "neighbours_ang": "2 Ga at 2.082, 2 Ga at 2.097", "move_off_the_site_ang": 0.03, "bader_charge_e": -1.3, "gap_on_a_mesh_that_misses_the_band_edges_eV": 0.72}}], "relaxation_volume_at_the_reference_from_the_cell's_pressure_r2SCAN_ang3": -47.2, "clean_fault_r2SCAN": {"energy_mJ_per_m2": 201, "expansion_along_the_normal_ang": 0.016, "volume_for_each_site_ang3": 28.86}, "perfect_crystal_r2SCAN": {"space_group": "F-43m (216)", "unstrained_cell_to_which_the_indices_refer": {"a_ang": 6.133, "b_ang": 6.133, "c_ang": 6.133, "alpha": 90.0, "beta": 90.0, "gamma": 90.0}, "bulk_modulus_at_fixed_shape_and_sites_GPa": 54, "unstrained_gap_on_its_own_denser_mesh_eV": 0.44}, "structures_r2SCAN": {"about": "The atoms are those nearest the guest, in Å from it, with z along the fault's normal.", "cell_ang": [[8.673, -6.133, 0.0], [8.673, 6.133, 0.0], [0.0, 0.0, 34.724]], "at_a_height_of_-1.17_ang": ["N 0.000 0.000 0.000", "Ga -0.002 1.217 -1.685", "Ga 1.680 -1.273 0.137", "Ga -1.682 -1.272 0.137", "Sb -0.002 1.293 1.851", "Ga 2.020 -2.881 2.026", "Ga -2.024 -2.881 2.026", "Sb -0.003 -0.019 -4.116", "Sb 2.105 -2.937 -2.020", "Sb -2.109 -2.936 -2.020", "Sb 2.094 2.970 -2.032", "Sb -2.098 2.970 -2.032", "Sb 4.193 -0.067 -0.032", "Sb -4.196 -0.067 -0.032", "Ga 2.155 3.019 1.995", "Ga -2.159 3.019 1.995", "Ga -0.003 -0.101 4.216"], "at_the_reference": ["N 0.000 0.000 0.000", "Ga -0.001 1.209 -1.693", "Ga 0.000 1.202 1.700", "Ga 1.715 -1.207 0.002", "Ga -1.715 -1.206 0.002", "Sb 0.000 -0.016 -4.140", "Sb 0.001 0.001 4.152", "Sb 2.101 2.950 -2.064", "Sb -2.102 2.947 2.071", "Sb -2.102 2.950 -2.065", "Sb 2.102 2.947 2.071", "Sb 2.089 -2.963 -2.063", "Sb -2.090 -2.963 -2.063", "Sb -2.089 -2.964 2.067", "Sb 2.090 -2.965 2.068", "Sb 4.208 -0.006 0.000", "Sb -4.208 -0.006 0.000"]}, "run_times": ["r²SCAN relaxation of the perfect crystal, in VASP (2 atoms): 129 s on 16 vCPUs (AMD EPYC).", "a search of a boundary's structures on the learned potential PET-MAD (32 atoms): 47 s on 16 vCPUs (AMD EPYC).", "r²SCAN relaxation of a fault, with single points of it and of the perfect crystal, in VASP (32 atoms): 2,581 s on 32 vCPUs (AMD EPYC).", "a search of a guest's sites and forms on the learned potential PET-MAD (128 atoms): 76 s on 16 vCPUs (AMD EPYC).", "r²SCAN runs of the wide cell without a guest, in VASP, 2 runs (128 atoms): 807 to 2,312 s each on 32 vCPUs (AMD EPYC).", "r²SCAN relaxation and single point of a guest at one site, in VASP, 4 runs (128 atoms): 2,980 to 5,990 s each on 32 vCPUs (AMD EPYC, Intel Xeon).", "HSE06 single points on r²SCAN's structures, in VASP, 3 runs (128 atoms): 1,865 to 2,062 s each on 32 vCPUs (AMD EPYC, Intel Xeon).", "PBEsol search for the perfect crystal's volume, in VASP (2 atoms): 32 s on 16 vCPUs (AMD EPYC).", "PBEsol single points on r²SCAN's structures, in VASP, 3 runs (128 atoms): 405 to 460 s each on 32 vCPUs (AMD EPYC, Intel Xeon)."]}